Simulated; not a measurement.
{"material": "Pm-3m Mg₃NF₃(100) on Pn-3m Cu₂O(110)", "family": "junctions of semiconductors and insulators", "design": {"substrate": "Cu2O", "film": "Mg3NF3", "fit": 1}, "method": "One abrupt interface between two stoichiometric slabs in vacuum, at 0 K, with the film strained to the substrate. Indices are on the axes of each space group's standard setting. Each crystal was relaxed beforehand in r²SCAN+rVV10 in VASP. The learned potential PET-MAD ranked its faces and endings, and with D3 chose the arrangement, and but for magnetic metals and some other magnets set the film's thinning and inner displacements and each slab's far face, which DFT holds as they are. r²SCAN+rVV10 in our DFT code (PAW, 480 eV, dipole correction) relaxed up to 6 Å on each side of the interface, and the same atoms of each slab alone, for up to three pairs of endings. The values are those of the pair with the highest work of separation less the cost of its two cuts, which is the potential's less what the bare slabs gain in DFT. Band edges are those of the unstrained bulk crystals in HSE06, plus any spin–orbit shift from r²SCAN in VASP, lined up by the atoms' potentials in each slab's middle, and followed to the interface along any field there.", "check_against_measurements": {"summary": "The valence offsets were compared with published measurements on 103 pairs, whatever face was measured, and the conduction offsets on 40, many of them derived from measured gaps. They were 0.91 and 0.93 eV off (root mean square). Half of the valence offsets were within 0.38 eV, but 19 missed by over 1 eV, and the worst by 3.9 eV. Sorted afterwards, those with a face that is said to be made neutral by a partly filled plane, or with a warning of a field, did no better than predicting no change, and those with a gap of over 6 eV were about 1.2 eV off. The work and the dipole are unchecked. About a fifth of the library was added after this comparison: most of its magnets, ordered alloys and semimetals, every crystal of over 24 atoms, and those with Pr, Nd or a noble gas.", "properties": {"valence offset": {"bar": "missed, with a mean error in a change of 0.92 eV, against a bar of 0.35 and 1.76 for predicting no change", "least_change_taken_as_resolved": "0.95 eV"}, "conduction offset": {"bar": "missed, with a mean error in a change of 0.70 eV, against a bar of 0.35 and 1.42 for predicting no change", "least_change_taken_as_resolved": "0.95 eV"}}}, "warnings": ["Nothing tests how far the two crystals would react in time, or whether this interface could be grown. Other faces, endings or oxygen contents can give very different values."], "caution": "Some of these results are doubtful; see the notes after them.", "substrate": {"formula": "Cu2O", "space_group": "Pn-3m", "lattice_lengths_A": [4.24, 4.24, 4.24], "face": "(110)", "cells_in_the_ending": 1, "outer_planes_before_relaxing": "Cu, Cu₂O₂ at 1.5 Å, Cu₂ at 3.0 Å (the cut goes through a plane of Cu₂, and leaves it partly filled, with Cu)", "on_the_relaxed_bare_face": "each element's outermost atom lies at a depth of 0.0 Å for O and 0.6 Å for Cu", "hse06_gap_eV": 1.95, "r2scan_rvv10_gap_without_spin_orbit_coupling_eV": 0.79, "spin_orbit_coupling_included": true, "bare_ionisation_energy_eV": 6.19, "bare_electron_affinity_eV": 4.23}, "film": {"formula": "Mg3NF3", "space_group": "Pm-3m", "lattice_lengths_A": [4.181, 4.181, 4.181], "face": "(100)", "cells_in_the_ending": 1, "outer_planes_before_relaxing": "Mg₂NF, MgF₂ at 2.1 Å", "on_the_relaxed_bare_face": "each element's outermost atom lies at a depth of 0.0 Å for F, 0.2 Å for Mg and 0.3 Å for N", "note": "The lattice lengths are the unstrained crystal's, and the bare levels the strained film's.", "hse06_gap_eV": 5.48, "r2scan_rvv10_gap_without_spin_orbit_coupling_eV": 4.52, "spin_orbit_coupling_included": false, "bare_ionisation_energy_eV": 5.72, "bare_electron_affinity_eV": 0.24}, "fit": "3 cells of Mg₃NF₃(100) on 2 of Cu₂O(110), with [010] along [001], in 50.8 Å² and 201 atoms; the film is strained by +1.4% and −4.4% in the plane and +1.1% along its normal", "values": {"valence_offset_eV": -1.32, "conduction_offset_eV": 2.21, "work_of_separation_J_per_m2": 1.57, "shortest_distance_across_A": 1.87, "interface_dipole_eV": -1.79, "alignment": "straddling (type I), with the lower conduction edge in Cu₂O and the higher valence edge in Cu₂O"}, "standard_errors": {}, "definitions": {"valence_offset_eV": "The film's valence edge less the substrate's.", "conduction_offset_eV": "The film's conduction edge less the substrate's.", "work_of_separation_J_per_m2": "The energy to part the interface into two relaxed slabs, with the film still strained.", "shortest_distance_across_A": "The shortest distance between an atom of the substrate and one of the film.", "interface_dipole_eV": "How far joining raises the film's levels against the substrate's, from where a common vacuum level puts them."}, "search": ["the learned potential PET-MAD, with D3's dispersion, relaxed 32 placings of 2 pairs of endings, and has a work of separation of 1.67 J/m² for this one", "Cu₂O ends, before relaxing and in one cell of its face, in Cu, Cu₂O₂ at 1.5 Å, Cu₂ at 3.0 Å (the cut goes through a plane of Cu₂, and leaves it partly filled, with Cu)", "Mg₃NF₃ ends, before relaxing and in one cell of its face, in Mg₂NF, MgF₂ at 2.1 Å"], "other_endings": ["in the same DFT with Mg₃NF₃ ending in MgF₂, Mg₂NF at 2.1 Å, which ranks 0.89 J/m² behind: valence offset −1.23 eV, conduction offset +2.30 eV, dipole −2.01 eV and work of separation 0.68 J/m², with a bare ionisation energy of 5.41 eV for Mg₃NF₃ and F–Cu nearest across (its joined cell's furthest atom, of Cu, moved 0.82 Å; less sure, for states deep in a bare slab's gap and a rearranged bare slab)"], "bonding": "shortest distance across 1.87 Å (N–Cu, the film's atom first); contacts within 1.17 times their covalent radii and 0.7 Å of both atoms' shortest: N–Cu 3.9 per nm² at 1.87 Å, Mg–O 3.9 per nm² at 2.09–2.11 Å", "structure": {"cell_A": [[4.24, 0.0, 0.0], [0.0, 11.992, 0.0], [0.0, 0.0, 57.6]], "symbols": "Cu Cu Cu O O Cu Cu Cu Cu O O Cu Cu Cu Cu O O Cu Cu Cu Cu O O Cu Cu Cu Cu O O Cu Cu Cu Cu O O Cu Cu Cu Cu O O Cu Cu Cu Cu O O Cu Cu Cu Cu O O Cu Cu Cu Cu O O Cu Cu Cu Cu O O Cu Cu Cu Cu O O Cu Cu Cu Cu O O Cu Cu Cu Cu O O Cu Cu Cu Cu O O Cu Cu Cu Cu O O Cu Mg F F Mg Mg N F Mg F F Mg Mg N F Mg F F Mg Mg N F Mg F F Mg Mg N F Mg F F Mg Mg N F Mg F F Mg Mg N F Mg F F Mg Mg N F Mg F F Mg Mg N F Mg F F Mg Mg N F Mg F F Mg Mg N F Mg F F Mg Mg N F Mg F F Mg Mg N F Mg F F Mg Mg N F Mg F F Mg Mg N F Mg F F Mg Mg N F", "substrate_atoms": 96, "positions_from_the_learned_potential_A": [[1.82, 3.0, 6.98], [3.36, 4.6, 7.8], [3.36, 1.41, 7.79], [0.05, 3.0, 7.63], [2.24, 0.0, 7.66], [1.14, 0.0, 9.11], [0.92, 3.0, 9.3], [3.24, 1.52, 10.65], [3.24, 4.49, 10.65], [0.05, 0.01, 10.61], [2.15, 3.0, 10.68], [1.06, 3.0, 12.13], [1.06, 0.0, 12.13], [3.18, 4.5, 13.63], [3.18, 1.5, 13.63], [0.0, 3.0, 13.63], [2.12, 0.0, 13.63], [1.06, 0.0, 15.13], [1.06, 3.0, 15.13], [3.18, 1.5, 16.63], [3.18, 4.5, 16.63], [0.0, 0.0, 16.63], [2.12, 3.0, 16.63], [1.06, 3.0, 18.13], [1.06, 0.0, 18.13], [3.18, 4.5, 19.63], [3.18, 1.5, 19.63], [0.0, 3.0, 19.63], [2.12, 0.0, 19.63], [1.06, 0.0, 21.12], [1.06, 3.0, 21.12], [3.18, 1.5, 22.62], [3.18, 4.5, 22.62], [0.0, 0.0, 22.62], [2.12, 3.0, 22.62], [1.06, 3.0, 24.12], [1.06, 0.0, 24.12], [3.34, 4.45, 25.62], [3.33, 1.57, 25.62], [0.24, 3.01, 25.78], [2.21, 0.11, 25.54], [0.94, 11.93, 26.86], [1.21, 2.99, 27.39], [3.15, 1.47, 28.32], [3.13, 4.54, 28.32], [3.83, 11.78, 28.08], [2.35, 3.0, 28.9], [0.44, 6.62, 29.66], [1.82, 9.0, 6.98], [3.36, 10.59, 7.8], [3.36, 7.41, 7.79], [0.05, 9.0, 7.63], [2.24, 6.0, 7.66], [1.14, 6.0, 9.11], [0.92, 8.99, 9.3], [3.24, 7.51, 10.65], [3.24, 10.48, 10.65], [0.05, 6.0, 10.61], [2.15, 9.0, 10.68], [1.06, 8.99, 12.13], [1.06, 6.0, 12.13], [3.18, 10.49, 13.63], [3.18, 7.49, 13.63], [0.0, 8.99, 13.63], [2.12, 6.0, 13.63], [1.06, 6.0, 15.13], [1.06, 8.99, 15.13], [3.18, 7.49, 16.63], [3.18, 10.49, 16.63], [0.0, 6.0, 16.63], [2.12, 8.99, 16.63], [1.06, 8.99, 18.13], [1.06, 6.0, 18.13], [3.18, 10.49, 19.63], [3.18, 7.49, 19.63], [0.0, 8.99, 19.63], [2.12, 6.0, 19.63], [1.06, 6.0, 21.12], [1.06, 8.99, 21.12], [3.18, 7.49, 22.62], [3.18, 10.49, 22.62], [0.0, 6.0, 22.62], [2.12, 8.99, 22.62], [1.06, 8.99, 24.12], [1.06, 6.0, 24.12], [3.17, 10.54, 25.45], [3.17, 7.46, 25.45], [4.16, 9.0, 25.56], [2.21, 5.9, 25.54], [0.94, 6.07, 26.85], [0.66, 9.0, 27.24], [2.6, 7.61, 28.33], [2.6, 10.39, 28.33], [3.83, 6.22, 28.08], [1.48, 9.0, 28.9], [0.43, 11.37, 29.67], [0.65, 10.99, 50.5], [0.64, 1.0, 50.62], [2.77, 10.99, 50.53], [2.77, 10.99, 48.46], [0.64, 1.0, 48.46], [0.65, 10.99, 48.44], [2.77, 1.0, 48.42], [0.65, 11.0, 46.33], [0.65, 1.0, 46.33], [2.77, 11.0, 46.32], [2.77, 11.0, 44.21], [0.65, 1.0, 44.21], [0.65, 11.0, 44.21], [2.77, 1.0, 44.21], [0.65, 11.0, 42.1], [0.65, 1.0, 42.1], [2.77, 11.0, 42.1], [2.77, 11.0, 39.99], [0.65, 1.0, 39.99], [0.65, 11.0, 39.99], [2.77, 1.0, 39.99], [0.65, 11.0, 37.88], [0.65, 1.0, 37.88], [2.77, 11.0, 37.88], [2.77, 11.0, 35.78], [0.65, 1.01, 35.75], [0.65, 10.99, 35.76], [2.77, 0.99, 35.77], [0.66, 10.93, 33.64], [0.64, 0.94, 33.63], [2.78, 10.95, 33.6], [2.79, 10.97, 31.59], [0.64, 1.06, 31.6], [0.69, 10.98, 31.47], [2.75, 0.97, 31.48], [0.65, 7.0, 50.5], [0.64, 9.0, 50.62], [2.77, 7.0, 50.53], [2.77, 7.0, 48.46], [0.64, 9.0, 48.46], [0.65, 7.0, 48.44], [2.77, 9.0, 48.42], [0.65, 7.0, 46.33], [0.65, 9.0, 46.33], [2.77, 7.0, 46.32], [2.77, 7.0, 44.21], [0.65, 9.0, 44.21], [0.65, 7.0, 44.21], [2.77, 9.0, 44.21], [0.65, 7.0, 42.1], [0.65, 9.0, 42.1], [2.77, 7.0, 42.1], [2.77, 7.0, 39.99], [0.65, 9.0, 39.99], [0.65, 7.0, 39.99], [2.77, 9.0, 39.99], [0.65, 7.0, 37.88], [0.65, 9.0, 37.88], [2.77, 7.0, 37.88], [2.77, 7.0, 35.78], [0.65, 9.0, 35.76], [0.65, 7.0, 35.76], [2.77, 9.0, 35.78], [0.66, 7.06, 33.64], [0.66, 9.0, 33.69], [2.78, 7.04, 33.6], [2.79, 7.01, 31.59], [0.77, 9.0, 30.87], [0.69, 7.01, 31.47], [2.82, 8.99, 31.33], [0.65, 3.0, 50.5], [0.64, 5.0, 50.62], [2.77, 3.0, 50.53], [2.77, 3.0, 48.46], [0.64, 5.0, 48.46], [0.65, 3.0, 48.44], [2.77, 5.0, 48.42], [0.65, 3.0, 46.33], [0.65, 5.0, 46.33], [2.77, 3.0, 46.32], [2.77, 3.0, 44.21], [0.65, 5.0, 44.21], [0.65, 3.0, 44.21], [2.77, 5.0, 44.21], [0.65, 3.0, 42.1], [0.65, 5.0, 42.1], [2.77, 3.0, 42.1], [2.77, 3.0, 39.99], [0.65, 5.0, 39.99], [0.65, 3.0, 39.99], [2.77, 5.0, 39.99], [0.65, 3.0, 37.88], [0.65, 5.0, 37.88], [2.77, 3.0, 37.88], [2.76, 3.0, 35.73], [0.65, 5.0, 35.75], [0.64, 3.0, 35.76], [2.77, 5.02, 35.77], [0.61, 3.0, 33.61], [0.64, 5.06, 33.63], [2.75, 3.0, 33.73], [2.7, 3.0, 30.98], [0.64, 4.93, 31.6], [0.59, 3.0, 31.5], [2.75, 5.03, 31.48]], "relaxed_positions_A": [[1.82, 3.0, 6.98], [3.36, 4.6, 7.8], [3.36, 1.41, 7.79], [0.05, 3.0, 7.63], [2.24, 0.0, 7.66], [1.14, 0.0, 9.11], [0.92, 3.0, 9.3], [3.24, 1.52, 10.65], [3.24, 4.49, 10.65], [0.05, 0.01, 10.61], [2.15, 3.0, 10.68], [1.06, 3.0, 12.13], [1.06, 0.0, 12.13], [3.18, 4.5, 13.63], [3.18, 1.5, 13.63], [0.0, 3.0, 13.63], [2.12, 0.0, 13.63], [1.06, 0.0, 15.13], [1.06, 3.0, 15.13], [3.18, 1.5, 16.63], [3.18, 4.5, 16.63], [0.0, 0.0, 16.63], [2.12, 3.0, 16.63], [1.06, 3.0, 18.13], [1.06, 0.0, 18.13], [3.18, 4.5, 19.63], [3.18, 1.5, 19.63], [0.0, 3.0, 19.63], [2.12, 0.0, 19.63], [1.06, 0.0, 21.12], [1.06, 3.0, 21.12], [3.18, 1.5, 22.62], [3.18, 4.5, 22.62], [0.0, 0.0, 22.62], [2.12, 3.0, 22.62], [1.06, 3.0, 24.12], [1.06, 0.0, 24.12], [3.36, 4.42, 25.62], [3.36, 1.58, 25.62], [0.28, 3.0, 25.8], [2.23, 0.12, 25.52], [0.98, 11.94, 26.85], [1.27, 3.0, 27.4], [3.17, 1.45, 28.36], [3.17, 4.55, 28.36], [3.85, 11.76, 28.06], [2.39, 3.0, 28.92], [0.39, 6.62, 29.67], [1.82, 9.0, 6.98], [3.36, 10.59, 7.8], [3.36, 7.41, 7.79], [0.05, 9.0, 7.63], [2.24, 6.0, 7.66], [1.14, 6.0, 9.11], [0.92, 8.99, 9.3], [3.24, 7.51, 10.65], [3.24, 10.48, 10.65], [0.05, 6.0, 10.61], [2.15, 9.0, 10.68], [1.06, 8.99, 12.13], [1.06, 6.0, 12.13], [3.18, 10.49, 13.63], [3.18, 7.49, 13.63], [0.0, 8.99, 13.63], [2.12, 6.0, 13.63], [1.06, 6.0, 15.13], [1.06, 8.99, 15.13], [3.18, 7.49, 16.63], [3.18, 10.49, 16.63], [0.0, 6.0, 16.63], [2.12, 8.99, 16.63], [1.06, 8.99, 18.13], [1.06, 6.0, 18.13], [3.18, 10.49, 19.63], [3.18, 7.49, 19.63], [0.0, 8.99, 19.63], [2.12, 6.0, 19.63], [1.06, 6.0, 21.12], [1.06, 8.99, 21.12], [3.18, 7.49, 22.62], [3.18, 10.49, 22.62], [0.0, 6.0, 22.62], [2.12, 8.99, 22.62], [1.06, 8.99, 24.12], [1.06, 6.0, 24.12], [3.18, 10.54, 25.46], [3.18, 7.46, 25.46], [4.17, 9.0, 25.57], [2.23, 5.88, 25.52], [0.98, 6.06, 26.85], [0.66, 9.0, 27.26], [2.61, 7.61, 28.35], [2.61, 10.39, 28.35], [3.85, 6.24, 28.06], [1.49, 9.0, 28.92], [0.39, 11.37, 29.67], [0.63, 10.99, 50.53], [0.63, 1.0, 50.65], [2.75, 10.99, 50.56], [2.75, 10.99, 48.48], [0.63, 1.0, 48.49], [0.63, 10.99, 48.46], [2.75, 1.0, 48.44], [0.64, 10.99, 46.36], [0.63, 1.0, 46.36], [2.75, 11.0, 46.35], [2.76, 11.0, 44.24], [0.64, 1.0, 44.24], [0.64, 11.0, 44.24], [2.76, 1.0, 44.24], [0.64, 11.0, 42.13], [0.64, 1.0, 42.13], [2.76, 11.0, 42.13], [2.76, 11.0, 40.02], [0.64, 1.0, 40.02], [0.64, 11.0, 40.02], [2.76, 1.0, 40.02], [0.64, 11.0, 37.9], [0.64, 1.0, 37.9], [2.76, 11.0, 37.9], [2.76, 11.0, 35.81], [0.64, 1.01, 35.77], [0.64, 10.99, 35.78], [2.75, 0.98, 35.79], [0.65, 10.93, 33.67], [0.63, 0.94, 33.65], [2.77, 10.95, 33.62], [2.77, 10.98, 31.6], [0.63, 1.06, 31.62], [0.67, 10.98, 31.48], [2.73, 0.97, 31.52], [0.63, 6.99, 50.53], [0.63, 8.99, 50.65], [2.75, 6.99, 50.56], [2.75, 7.0, 48.48], [0.63, 8.99, 48.49], [0.63, 7.0, 48.46], [2.75, 8.99, 48.44], [0.64, 7.0, 46.36], [0.63, 8.99, 46.36], [2.75, 7.0, 46.35], [2.76, 7.0, 44.24], [0.64, 9.0, 44.24], [0.64, 7.0, 44.24], [2.76, 9.0, 44.24], [0.64, 7.0, 42.13], [0.64, 9.0, 42.13], [2.76, 7.0, 42.13], [2.76, 7.0, 40.02], [0.64, 9.0, 40.02], [0.64, 7.0, 40.02], [2.76, 9.0, 40.02], [0.64, 7.0, 37.9], [0.64, 9.0, 37.9], [2.76, 7.0, 37.9], [2.76, 7.0, 35.8], [0.64, 9.0, 35.79], [0.64, 7.0, 35.78], [2.76, 9.0, 35.79], [0.65, 7.06, 33.67], [0.66, 9.0, 33.7], [2.77, 7.04, 33.62], [2.77, 7.02, 31.6], [0.75, 9.0, 30.88], [0.67, 7.01, 31.48], [2.81, 9.0, 31.36], [0.63, 3.0, 50.53], [0.63, 5.0, 50.65], [2.75, 3.0, 50.56], [2.75, 3.0, 48.48], [0.63, 5.0, 48.49], [0.63, 3.0, 48.46], [2.75, 5.0, 48.44], [0.64, 3.0, 46.36], [0.63, 5.0, 46.36], [2.75, 3.0, 46.35], [2.76, 3.0, 44.24], [0.64, 5.0, 44.24], [0.64, 3.0, 44.24], [2.76, 5.0, 44.24], [0.64, 3.0, 42.13], [0.64, 5.0, 42.13], [2.76, 3.0, 42.13], [2.76, 3.0, 40.02], [0.64, 5.0, 40.02], [0.64, 3.0, 40.02], [2.76, 5.0, 40.02], [0.64, 3.0, 37.9], [0.64, 5.0, 37.9], [2.76, 3.0, 37.9], [2.75, 3.0, 35.76], [0.64, 4.99, 35.77], [0.63, 3.0, 35.79], [2.75, 5.02, 35.79], [0.61, 3.0, 33.64], [0.63, 5.06, 33.65], [2.73, 3.0, 33.76], [2.7, 3.0, 31.01], [0.63, 4.94, 31.62], [0.59, 3.0, 31.53], [2.73, 5.03, 31.52]], "largest_force_eV_per_A": 0.053}, "notes_on_the_results": {"warnings": ["Alone, the slab of Cu₂O has states deep in its gap, as a face that isn't fully reconstructed does. Its bare levels, the dipole and the work may therefore be far from a real surface's, and so may the line-up where the crystals hardly bond.", "Alone, the slab of Cu₂O has rearranged, moving an atom of Cu by 2.1 Å. Its bare levels are that slab's, and the work is measured against it."]}, "run_times": ["structure search with the learned potential PET-MAD and D3 (201 atoms): 669 s on 16 vCPUs (AMD EPYC).", "r²SCAN+rVV10 potentials and edges of a bulk crystal in our DFT code, 2 runs (6 to 7 atoms): 6 to 17 s each on 16 vCPUs (AMD EPYC, Intel Xeon).", "HSE06 band edges of a bulk crystal in our DFT code, 2 runs (6 to 7 atoms): 4 to 9 s each on 16 vCPUs (AMD EPYC, Intel Xeon).", "r²SCAN+rVV10 relaxation of a slab in our DFT code, 5 runs (96 to 201 atoms): 71 to 1,315 s each on 16 vCPUs (AMD EPYC).", "r²SCAN+rVV10 single point of a slab in our DFT code, 5 runs (96 to 201 atoms): 52 to 486 s each on 16 vCPUs (AMD EPYC)."]}